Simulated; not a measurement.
{"property": "nucleation of a metal on a surface: a small cluster, flat against heaped", "metal": "Ag", "atoms": 6, "substrate": "4H-SiC(0001), with one H on each top Si atom", "series": ["Ag clusters on 4H-SiC(0001), with one H on each top Si atom, by the number of atoms", "Clusters of 6 atoms on 4H-SiC(0001), with one H on each top Si atom, by the metal", "Clusters of 6 Ag atoms, by the substrate"], "slab": "The slab was cut from the bulk crystal, with 4 bilayers and an H-capped back. The lowest bilayer and its H are held. Its cell has 120 atoms. It ends on a hexagonally stacked bilayer, which is one of this polytype's two sorts of terrace.", "method": "Plane-wave PAW DFT, with a dipole correction, a 2×2 k-mesh and 0.03 eV of Gaussian smearing, from which the energies are extrapolated to none. r²SCAN+rVV10 (cutoff 510 eV) chose the structures. PBEsol (510 eV) and rev-vdW-DF2 (510 eV) relaxed those again wherever they give a value, with no wider search. All are on r²SCAN+rVV10's lattice. HSE06+D3(BJ) (510 eV) gives single points on r²SCAN+rVV10's structures. In the DFT code each final energy had a search for lower electronic states with collinear spins, which doesn't try every magnetic order. There is no spin–orbit, zero-point or thermal term, and no vibrations were calculated. The free atom is in each method's lowest state, which needn't be the real atom's.", "search": "The learned potentials PET-MAD-S v1.6.0 and PET-OMat-S v1.0.0 (with D3) and a third one relaxed 506 random, grown and altered starts, and any that split or came within 4.3 Å of its periodic image was dropped. r²SCAN+rVV10 at 450 eV on a 1×1 k-mesh shifted off Γ began to relax 18 of their low structures, and went on with 8, of which 4 had the full settings. A potential also chose some of the relaxations' steps, but every structure here ends on DFT's own forces (at most 0.06 eV/Å, or 0.08 in the other relaxed methods).", "definitions": "A cluster is heaped if an atom sits on top of others, or stands over 1.2 Å above one and clearly further from the slab, so an upright one counts. Any other is called flat, and can be tilted, puckered or even three-dimensional. Either may be a saddle. One under which a bond of the slab has parted counts apart, as reacted. Reactions, alloying and defects weren't searched for. But for their difference, the energies are of the lower of flat and heaped, and a positive binding is a gain.", "known_errors": "This method missed our own marks against measurements. In r²SCAN+rVV10, dimers' binding on metals had a median error of 47% (0.09 eV; always guessing the measured median gives 34%), too strong in 6 of 14, with the right sign in 10 of 11 changes over 0.1 eV. Lone atoms' binding, nearly all on metals, had a median error of 26% (0.53 eV; always guessing the measured median gives 15%), too strong in 21 of 26, with the right sign in 48 of 62 changes over 0.1 eV. Whether the flat cluster of six is the lower gave the observed wetting in 50 of 59 pairs, and wrongly said 'wets' in 9 and 'does not wet' in 0, while guessing that metals alone are wetted gets 50. No nitride, silica or passivated face was among these. A search of twice the effort from another seed, on 25 random pairs of this sort, ended over 0.1 eV lower for 8 of 129 structures and as much higher for 1 (by at most 1.2 eV, or 11% of that one's binding against free atoms). It found 6 forms that the first hadn't, and missed 3. With a denser mesh (and a metal one layer thicker) or a wider sheet, the binding per atom of 12 clusters of four against free atoms moved by at most 0.09 eV (2%). Heaped less flat moved by at most 0.11 eV (10% of its mean size), but for one case whose new search missed the lowest heap, by 2.0 eV.", "doubts": ["Some of these results are doubtful; see the notes after them."], "energies_eV": {"heaped less flat, for the whole cluster (positive if flat is lower)": {"r²SCAN+rVV10": -0.03, "PBEsol": -0.08, "rev-vdW-DF2": 0.07, "HSE06+D3(BJ)": 0.03}, "binding per atom, against lone adatoms": {"r²SCAN+rVV10": 1.38, "PBEsol": 1.35, "rev-vdW-DF2": 1.33, "HSE06+D3(BJ)": 1.23}, "binding of the last atom, against a lone adatom": {"r²SCAN+rVV10": 2.26, "PBEsol": 2.13, "rev-vdW-DF2": 2.17}, "energy per atom over the bulk metal": {"r²SCAN+rVV10": 1.42, "PBEsol": 1.33, "rev-vdW-DF2": 1.19}, "binding per atom, against free atoms": {"r²SCAN+rVV10": 1.75, "PBEsol": 1.75, "rev-vdW-DF2": 1.58, "HSE06+D3(BJ)": 1.61}, "binding against two clusters, of 4 and 2 atoms": {"r²SCAN+rVV10": 2.1, "PBEsol": 1.78, "rev-vdW-DF2": 1.8, "HSE06+D3(BJ)": 1.95}, "binding against two clusters, of 3 and 3 atoms": {"r²SCAN+rVV10": 2.88, "PBEsol": 2.45, "rev-vdW-DF2": 2.73}}, "agreement_on_the_sign": {"heaped less flat, for the whole cluster (positive if flat is lower)": "the methods disagree", "binding per atom, against lone adatoms": "all 4 methods agree"}, "structures_in_r²SCAN+rVV10": {"surface_cell_ang": [[10.65, 0.0], [-5.33, 9.22]], "flat": {"shape": "planar", "raised_atoms": 0, "distances_between_neighbours_ang": [2.65, 2.65, 2.65, 2.66, 2.66, 2.66, 2.73, 2.74, 2.74], "each_atom's_nearest_in_the_slab_ang": ["H 2.16", "H 2.64", "H 2.63", "H 2.13", "H 2.62", "H 2.16"], "heights_over_the_clean_slab's_highest_atom_but_H_ang": [3.56, 4.13, 4.13, 3.53, 4.11, 3.56], "largest_move_of_a_slab_atom_but_H_ang": 0.02, "bader_charge_e": 0.04, "atoms'_Hirshfeld_moments_muB": [0.0, 0.0, 0.0, 0.0, 0.0, 0.0], "moment_of_the_cell_muB": 0.0, "highest_filled_and_lowest_empty_level_on_the_mesh_from_the_vacuum_eV": [-5.21, -4.07], "binding_within_the_cluster_lifted_off_and_frozen_eV": 9.36, "binding_of_that_frozen_cluster_to_the_slab_eV": 1.11, "distance_to_its_periodic_image_ang": 6.1, "atoms_from_its_middle_ang": ["Ag -2.98 0.26 -0.28", "Ag -0.90 -1.30 0.29", "Ag -0.67 1.43 0.29", "Ag 1.26 -2.71 -0.30", "Ag 1.57 -0.14 0.28", "Ag 1.72 2.45 -0.28"], "nearest_slab_atoms_ang": ["H 1.79 -3.10 -2.33", "H -3.58 0.01 -2.33", "H 1.79 3.11 -2.33", "H 1.79 0.01 -2.33", "H -0.89 1.56 -2.33", "H -0.90 -1.54 -2.33"]}, "heaped": {"shape": "three-dimensional", "raised_atoms": 1, "distances_between_neighbours_ang": [2.67, 2.67, 2.67, 2.67, 2.68, 2.73, 2.74, 2.75, 2.76, 2.77], "each_atom's_nearest_in_the_slab_ang": ["H 2.21", "H 3.30", "H 2.19", "H 2.42, H 2.56, H 2.73", "H 2.19", "H 2.17"], "heights_over_the_clean_slab's_highest_atom_but_H_ang": [3.48, 4.8, 3.53, 3.35, 3.62, 3.62], "largest_move_of_a_slab_atom_but_H_ang": 0.02, "bader_charge_e": 0.05, "atoms'_Hirshfeld_moments_muB": [0.0, 0.0, 0.0, 0.0, 0.0, 0.0], "moment_of_the_cell_muB": 0.0, "highest_filled_and_lowest_empty_level_on_the_mesh_from_the_vacuum_eV": [-4.93, -4.12], "binding_within_the_cluster_lifted_off_and_frozen_eV": 9.3, "binding_of_that_frozen_cluster_to_the_slab_eV": 1.2, "distance_to_its_periodic_image_ang": 6.2, "atoms_from_its_middle_ang": ["Ag 2.30 0.46 -0.26", "Ag 0.05 -0.06 1.07", "Ag -1.63 -1.69 -0.21", "Ag 1.10 -2.03 -0.38", "Ag 0.29 2.32 -0.11", "Ag -2.10 1.00 -0.11"], "nearest_slab_atoms_ang": ["H -2.50 1.31 -2.23", "H 0.19 2.86 -2.23", "H -2.48 -1.82 -2.23", "H 2.88 1.27 -2.22", "H 0.22 -3.33 -2.23", "H 2.85 -1.81 -2.23", "H 0.18 -0.24 -2.22"]}}, "states_in_HSE06+D3(BJ)": {"flat": {"moment_of_the_cell_muB": 0.0, "highest_filled_and_lowest_empty_level_on_the_mesh_from_the_vacuum_eV": [-5.26, -3.83]}, "heaped": {"moment_of_the_cell_muB": 0.0, "highest_filled_and_lowest_empty_level_on_the_mesh_from_the_vacuum_eV": [-4.97, -3.89]}, "clean slab": {"band_edges_from_the_vacuum_on_a_3x3_mesh_through_Gamma_eV": [-6.5, -3.08]}, "D3's_part_of_heaped_less_flat_which_can_jump_with_coordination_eV": -0.13}, "lone_adatom": {"binding_against_the_free_atom_eV": {"r²SCAN+rVV10": 0.37, "PBEsol": 0.4, "rev-vdW-DF2": 0.25, "HSE06+D3(BJ)": 0.39}, "in_r²SCAN+rVV10": {"each_atom's_nearest_in_the_slab_ang": ["H 2.24, H 2.28, H 2.37"], "heights_over_the_clean_slab's_highest_atom_but_H_ang": [2.97], "largest_move_of_a_slab_atom_but_H_ang": 0.01, "bader_charge_e": 0.0, "atoms'_Hirshfeld_moments_muB": [0.8], "moment_of_the_cell_muB": 1.0, "highest_filled_and_lowest_empty_level_on_the_mesh_from_the_vacuum_eV": [-4.38, -3.78]}}, "free_atom's_unpaired_electrons": {"r²SCAN+rVV10": 1.0, "PBEsol": 1.0, "rev-vdW-DF2": 1.0, "HSE06+D3(BJ)": 1.0}, "bulk_metal_cohesive_energy_eV": {"r²SCAN+rVV10": 3.17, "PBEsol": 3.09, "rev-vdW-DF2": 2.77}, "clean_slab_in_r²SCAN+rVV10": {"band_edges_from_the_vacuum_on_a_3x3_mesh_through_Gamma_eV": [-6.13, -3.29]}, "other_runs": "Those of the lone adatom, the clean slab and the other references are in this pair's record of two atoms, and each smaller cluster's in its own.", "notes_on_the_results": {"doubts": ["With 6 Ag a learned potential gave a lower structure that came too near its periodic image, such as an endless chain, so a larger cell may hold a lower and longer shape."]}, "run_times": ["relaxations with a learned potential, and not DFT, 5 runs (126 atoms): 1 to 24 s each on one shared H100.", "search for a cluster's structures on the learned potential PET-MAD-S v1.6.0 (126 atoms): 462 s on 8 vCPUs (Intel Xeon).", "search for a cluster's structures on the learned potential PET-OMat-S v1.0.0 (126 atoms): 898 s on 8 vCPUs (AMD EPYC).", "r²SCAN+rVV10 points of a first look at a cluster, in the DFT code, 9 runs (126 atoms): 73 to 248 s each on 8 vCPUs (AMD EPYC, Intel Xeon).", "r²SCAN+rVV10 points of a first look at a cluster (first steps chosen on PET-OMat-S v1.0.0, corrected to them), in the DFT code, 4 runs (126 atoms): 96 to 131 s each on 8 vCPUs (AMD EPYC, Intel Xeon).", "r²SCAN+rVV10 points of a first look at a cluster (first steps chosen on PET-MAD-S v1.6.0, corrected to them), in the DFT code, 5 runs (126 atoms): 99 to 157 s each on 8 vCPUs (AMD EPYC 9755, Intel Xeon).", "r²SCAN+rVV10 points that relax a cluster (first steps chosen on PET-MAD-S v1.6.0, corrected to them), in the DFT code, 2 runs (126 atoms): 45 to 91 s each on 8 vCPUs (Intel Xeon).", "r²SCAN+rVV10 points that relax a cluster, in the DFT code, 5 runs (126 atoms): 22 to 45 s each on 8 vCPUs (AMD EPYC, AMD EPYC 9755, Intel Xeon).", "r²SCAN+rVV10 points that relax a cluster (first steps chosen on PET-OMat-S v1.0.0, corrected to them), in the DFT code (126 atoms): 254 s on 8 vCPUs (Intel Xeon).", "r²SCAN+rVV10 points that relax a cluster, with the search for lower states (first steps chosen on PET-MAD-S v1.6.0, corrected to them), in the DFT code, 2 runs (126 atoms): 147 to 223 s each on 16 vCPUs (AMD EPYC).", "r²SCAN+rVV10 points that relax a cluster, with the search for lower states, in the DFT code (126 atoms): 361 s on 16 vCPUs (AMD EPYC 9755).", "r²SCAN+rVV10 points that relax a cluster, with the search for lower states (first steps chosen on PET-OMat-S v1.0.0, corrected to them), in the DFT code (126 atoms): 464 s on 16 vCPUs (AMD EPYC 9755).", "PBEsol points that relax a cluster, with the search for lower states, in the DFT code (126 atoms): 188 s on 16 vCPUs (AMD EPYC).", "rev-vdW-DF2 points that relax a cluster, with the search for lower states, in the DFT code (126 atoms): 139 s on 16 vCPUs (AMD EPYC).", "HSE06+D3(BJ) single point of a cluster on its slab, with the search for lower states, in the DFT code, 2 runs (126 atoms): 1,136 to 1,328 s each on 32 vCPUs (AMD EPYC 9755, Intel Xeon).", "r²SCAN+rVV10 single points of a cluster lifted off its slab, with the search for lower states, in the DFT code, 2 runs (6 atoms): 36 to 57 s each on 8 vCPUs (AMD EPYC, Intel Xeon).", "PBEsol points that relax a cluster, with the search for lower states (first steps chosen on PET-MAD-S v1.6.0, corrected to them), in the DFT code (126 atoms): 185 s on 16 vCPUs (AMD EPYC).", "rev-vdW-DF2 points that relax a cluster, with the search for lower states (first steps chosen on PET-MAD-S v1.6.0, corrected to them), in the DFT code (126 atoms): 255 s on 16 vCPUs (Intel Xeon)."]}